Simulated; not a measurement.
{"property": "segregation of a dopant, solute or vacancy to a planar fault", "host": "ZnSe", "host_structure": "zinc-blende", "fault": "intrinsic stacking fault on (1 1 1)", "guest": "a vacancy of Se, neutral", "series": ["Guests on sites of Se at the intrinsic stacking fault on (1 1 1) in zinc-blende ZnSe"], "definition": "A segregation energy is that of the cell with the guest at a site, less that with it at the reference, 12.7 Å from the fault's middle. A negative one means that the fault binds the guest. The record is for this charge alone, which needn't be the stable one.", "method": "r²SCAN, with plane waves and PAW, in a fixed periodic cell of 192 sites, in which the faults lie 26 Å apart and the guest 13.9 Å from its images. The learned potential PET-MAD, which knows no charge, relaxed 15 starts, with the guest or its neighbours pushed off each site. r²SCAN relaxed every atom, from each ideal site, shaken and without symmetry. The plane waves faded out smoothly about a cutoff of 450 eV, with Gaussian smearing of 0.01 eV, and energies are taken to zero width. The k-mesh was 2×2×1, shifted off Γ. The DFT code's search for lower electronic states ran on each final structure, and included magnetic ones. HSE06 and PBEsol repeated the main sites as single points on r²SCAN's structures, at 300 and 300 eV. The structures were scaled by 0.994 for PBEsol, which brings the pure host to that functional's own volume. There is no spin–orbit coupling, and no vibration or temperature. Neighbours are listed out to 2.99 Å, or to 1.22 times the nearest one's distance if that is more. Each site was also relaxed from two starts with two of its neighbours drawn together, and from two with three.", "known_errors": "No segregation energy has been checked against a measurement. Wider or longer cells moved ten guests' energies by 0.003 eV (3%) on average, and at most by 0.019. A search with about three times the starts, and harder shakes, changed one of 32 cases drawn at random by over 0.01 eV: an interstitial H, by 0.08. None of those guests had a lone pair.", "doubts": ["Some of these results are doubtful; see the notes after them."], "segregation_energy_on_the_site_nearest_the_fault's_middle_eV": {"r2SCAN": -0.016, "HSE06": -0.019, "PBEsol": -0.019}, "agreement": "The methods agree on the sign. They span 0.003, or 17% of their mean size.", "lowest_site_near_the_fault": {"height_ang": 2.87, "segregation_energy_eV": {"r2SCAN": -0.018, "HSE06": -0.022, "PBEsol": -0.023}}, "sites": [{"height_ang": -0.41, "segregation_energy_eV": {"r2SCAN": -0.016, "HSE06": -0.019, "PBEsol": -0.019}, "r2SCAN": {"without_the_guest": {"stacking": "hexagonal", "neighbours_ang": "4 Zn at 2.457", "bader_charge_e": -0.84}, "neighbours_ang": "1 Zn at 1.839, 2 Zn at 1.882", "gap_on_a_mesh_that_misses_the_band_edges_eV": 2.46}}, {"height_ang": 2.87, "segregation_energy_eV": {"r2SCAN": -0.018, "HSE06": -0.022, "PBEsol": -0.023}, "r2SCAN": {"without_the_guest": {"stacking": "hexagonal", "neighbours_ang": "4 Zn at 2.455", "bader_charge_e": -0.84}, "neighbours_ang": "1 Zn at 1.858, 2 Zn at 1.867", "gap_on_a_mesh_that_misses_the_band_edges_eV": 2.42}}, {"height_ang": -3.69, "segregation_energy_eV": {"r2SCAN": 0.009}, "r2SCAN": {"without_the_guest": {"stacking": "cubic", "neighbours_ang": "4 Zn at 2.455", "bader_charge_e": -0.84}, "neighbours_ang": "1 Zn at 1.844, 2 Zn at 1.875, 1 Zn at 2.987", "gap_on_a_mesh_that_misses_the_band_edges_eV": 2.44}}, {"height_ang": -10.24, "segregation_energy_eV": {"r2SCAN": 0.0}, "r2SCAN": {"without_the_guest": {"stacking": "cubic", "neighbours_ang": "4 Zn at 2.454", "bader_charge_e": -0.84}, "neighbours_ang": "1 Zn at 1.853, 2 Zn at 1.865, 1 Zn at 2.985", "gap_on_a_mesh_that_misses_the_band_edges_eV": 2.38}}, {"height_ang": 12.69, "role": "the reference", "stands_at_eV": 0.0, "r2SCAN": {"without_the_guest": {"stacking": "cubic", "neighbours_ang": "4 Zn at 2.454", "bader_charge_e": -0.84}, "neighbours_ang": "1 Zn at 1.854, 2 Zn at 1.865, 1 Zn at 2.984", "gap_on_a_mesh_that_misses_the_band_edges_eV": 2.37}}], "relaxation_volume_at_the_reference_from_the_cell's_pressure_r2SCAN_ang3": -24.8, "clean_fault_r2SCAN": {"energy_mJ_per_m2": 18.9, "expansion_along_the_normal_ang": 0.024, "volume_for_each_site_ang3": 22.77}, "perfect_crystal_r2SCAN": {"space_group": "F-43m (216)", "unstrained_cell_to_which_the_indices_refer": {"a_ang": 5.667, "b_ang": 5.667, "c_ang": 5.667, "alpha": 90.0, "beta": 90.0, "gamma": 90.0}, "bulk_modulus_at_fixed_shape_and_sites_GPa": 65, "unstrained_gap_eV": 1.88}, "structures_r2SCAN": {"about": "The atoms are those nearest the guest, in Å from it, with z along the fault's normal.", "cell_ang": [[12.021, -6.94, 0.0], [0.0, 13.88, 0.0], [0.0, 0.0, 26.197]], "at_a_height_of_-0.41_ang": ["Zn -0.234 -0.135 -1.819", "Zn -0.172 -1.801 0.518", "Zn -1.647 0.753 0.519", "Zn 2.449 1.414 1.005", "Se 1.819 1.050 -3.089", "Se 0.006 -2.229 3.090", "Se -1.928 1.120 3.090", "Se 1.886 -3.316 0.011", "Se -1.929 3.292 0.011", "Se -0.046 -2.267 -3.184", "Se -1.986 1.094 -3.184", "Se -2.008 -3.433 -0.020", "Se -3.978 -0.022 -0.020", "Se 2.007 3.521 -0.006", "Se 4.053 -0.022 -0.006", "Se 2.029 1.172 3.336", "Zn -0.038 -0.022 4.103"], "at_the_reference": ["Zn 0.174 0.099 -1.843", "Zn 1.619 -0.760 0.525", "Zn 0.151 1.783 0.526", "Zn -2.440 -1.409 0.982", "Se -1.855 1.103 -3.123", "Se -0.008 2.219 3.081", "Se 1.918 -1.117 3.080", "Se 0.028 -2.159 -3.124", "Se -1.884 3.325 0.015", "Se 1.939 -3.295 0.015", "Se 1.988 3.419 -0.013", "Se 3.955 0.011 -0.013", "Se 2.006 1.158 -3.209", "Se -2.029 -1.172 3.309", "Se -4.056 0.019 -0.012", "Se -2.011 -3.524 -0.012"]}, "notes_on_the_results": {"doubts": ["In these narrow cells the rebonded form of such a vacancy differs by up to 0.06 eV in r²SCAN between directions that are alike in the perfect crystal. By an estimate that shifts a site's energy by up to about 0.025 eV, which can be over 100% of it."]}, "run_times": ["r²SCAN relaxation of the perfect crystal, in the DFT code (2 atoms): 9 s on 8 vCPUs (AMD EPYC).", "r²SCAN relaxation of a fault, with single points of it and of the perfect crystal, in the DFT code (16 atoms): 96 s on 16 vCPUs (AMD EPYC).", "a search of a guest's sites and forms on the learned potential PET-MAD (192 atoms): 95 s on 16 vCPUs (AMD EPYC).", "r²SCAN runs of the wide cell without a guest, in the DFT code, 2 runs (192 atoms): 51 to 373 s each on 16 vCPUs (AMD EPYC, Intel Xeon).", "r²SCAN relaxation and single point of a guest at one site, in the DFT code, 25 runs (191 atoms): 879 to 2,707 s each on 16 vCPUs (AMD EPYC 9755, Intel Xeon).", "HSE06 single points on r²SCAN's structures, in the DFT code (191 atoms): 80 s on one H100.", "PBEsol search for the perfect crystal's volume, in the DFT code (2 atoms): 4 s on 8 vCPUs (AMD EPYC).", "PBEsol single points on r²SCAN's structures, in the DFT code, 3 runs (191 atoms): 423 to 511 s each on 16 vCPUs (AMD EPYC 9755)."]}